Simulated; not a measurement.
{"material": "Ibam SiS₂(100) on P6₃/mmc WS₂(0001)", "family": "junctions of semiconductors and insulators", "design": {"substrate": "WS2", "film": "SiS2", "fit": 1}, "method": "One abrupt interface between two stoichiometric slabs in vacuum, at 0 K, with the film strained to the substrate. Indices are on the axes of each space group's standard setting. Each crystal was relaxed beforehand in r²SCAN+rVV10 in VASP. The learned potential PET-MAD ranked its faces and endings, and with D3 chose the arrangement, and but for magnetic metals and some other magnets set the film's thinning and inner displacements and each slab's far face, which DFT holds as they are. r²SCAN+rVV10 in our DFT code (PAW, 480 eV, dipole correction) relaxed up to 6 Å on each side of the interface, and the same atoms of each slab alone, for up to three pairs of endings. The values are those of the pair with the highest work of separation less the cost of its two cuts, which is the potential's less what the bare slabs gain in DFT. Band edges are those of the unstrained bulk crystals in HSE06, plus any spin–orbit shift from r²SCAN in VASP, lined up by the atoms' potentials in each slab's middle, and followed to the interface along any field there.", "check_against_measurements": {"summary": "The valence offsets were compared with published measurements on 103 pairs, whatever face was measured, and the conduction offsets on 40, many of them derived from measured gaps. They were 0.91 and 0.93 eV off (root mean square). Half of the valence offsets were within 0.38 eV, but 19 missed by over 1 eV, and the worst by 3.9 eV. Sorted afterwards, those with a face that is said to be made neutral by a partly filled plane, or with a warning of a field, did no better than predicting no change, and those with a gap of over 6 eV were about 1.2 eV off. The work and the dipole are unchecked. About a fifth of the library was added after this comparison: most of its magnets, ordered alloys and semimetals, every crystal of over 24 atoms, and those with Pr, Nd or a noble gas.", "properties": {"valence offset": {"bar": "missed, with a mean error in a change of 0.92 eV, against a bar of 0.35 and 1.76 for predicting no change", "least_change_taken_as_resolved": "0.95 eV"}, "conduction offset": {"bar": "missed, with a mean error in a change of 0.70 eV, against a bar of 0.35 and 1.42 for predicting no change", "least_change_taken_as_resolved": "0.95 eV"}}}, "known_limit": "Our DFT code often warns that a k-mesh, which is shifted off Γ, lacks the crystal's symmetry. For 107 bulk crystals with that warning, the HSE06 gaps were within 0.1 eV of VASP's. Its effect on the slabs is untested.", "warnings": ["Nothing tests how far the two crystals would react in time, or whether this interface could be grown. Other faces, endings or oxygen contents can give very different values."], "caution": "Some of these results are doubtful; see the notes after them.", "substrate": {"formula": "WS2", "space_group": "P6_3/mmc", "lattice_lengths_A": [3.167, 3.167, 12.419], "face": "(0001)", "cells_in_the_ending": 1, "outer_planes_before_relaxing": "S, W at 1.6 Å", "on_the_relaxed_bare_face": "each element's outermost atom lies at a depth of 0.0 Å for S and 1.6 Å for W", "hse06_gap_eV": 1.5, "r2scan_rvv10_gap_without_spin_orbit_coupling_eV": 1.11, "spin_orbit_coupling_included": true, "bare_ionisation_energy_eV": 5.45, "bare_electron_affinity_eV": 3.95}, "film": {"formula": "SiS2", "space_group": "Ibam", "lattice_lengths_A": [5.58, 9.494, 5.525], "face": "(100)", "cells_in_the_ending": 1, "outer_planes_before_relaxing": "S₂, Si₂ at 1.2 Å, S₂ at 2.3 Å, S₂ at 2.8 Å", "on_the_relaxed_bare_face": "each element's outermost atom lies at a depth of 0.0 Å for S and 1.2 Å for Si", "note": "The lattice lengths are the unstrained crystal's, and the bare levels the strained film's.", "hse06_gap_eV": 3.88, "r2scan_rvv10_gap_without_spin_orbit_coupling_eV": 3.13, "spin_orbit_coupling_included": false, "bare_ionisation_energy_eV": 6.86, "bare_electron_affinity_eV": 2.98}, "fit": "1 cell of SiS₂(100) on 6 of WS₂(0001), with [001] along [1-100], in 52.1 Å² and 114 atoms; the film is strained by +0.1% and −0.7% in the plane and +0.1% along its normal", "values": {"valence_offset_eV": -1.49, "conduction_offset_eV": 0.89, "work_of_separation_J_per_m2": 0.15, "shortest_distance_across_A": 3.43, "interface_dipole_eV": -0.08, "alignment": "straddling (type I), with the lower conduction edge in WS₂ and the higher valence edge in WS₂"}, "standard_errors": {}, "definitions": {"valence_offset_eV": "The film's valence edge less the substrate's.", "conduction_offset_eV": "The film's conduction edge less the substrate's.", "work_of_separation_J_per_m2": "The energy to part the interface into two relaxed slabs, with the film still strained.", "shortest_distance_across_A": "The shortest distance between an atom of the substrate and one of the film.", "interface_dipole_eV": "How far joining raises the film's levels against the substrate's, from where a common vacuum level puts them."}, "search": ["the learned potential PET-MAD, with D3's dispersion, relaxed 32 placings, and has a work of separation of 0.18 J/m² for this one", "WS₂ ends, before relaxing and in one cell of its face, in S, W at 1.6 Å", "SiS₂ ends, before relaxing and in one cell of its face, in S₂, Si₂ at 1.2 Å, S₂ at 2.3 Å, S₂ at 2.8 Å"], "other_endings": [], "bonding": "shortest distance across 3.43 Å (S–S, the film's atom first); contacts within 1.17 times their covalent radii and 0.7 Å of both atoms' shortest: none", "structure": {"cell_A": [[0.0, 5.486, 0.0], [-9.502, 0.0, 0.0], [0.0, 0.0, 57.6]], "symbols": "S W S S W S S W S S W S S W S S W S S W S S W S S W S S W S S W S S W S S W S S W S S W S S W S S W S S W S S W S S W S S W S S W S S W S S W S S S Si Si S S S S Si Si S S S S Si Si S S S S Si Si S S S S Si Si S S S S Si Si S S S S Si Si S S", "substrate_atoms": 72, "positions_from_the_learned_potential_A": [[-4.75, 0.91, 6.86], [-6.34, 1.83, 8.42], [-4.75, 0.91, 9.98], [-6.33, 1.83, 13.03], [-4.75, 0.91, 14.59], [-6.33, 1.83, 16.16], [-4.75, 0.91, 19.24], [-6.33, 1.83, 20.8], [-4.75, 0.91, 22.37], [-7.91, 2.74, 25.37], [-6.33, 1.83, 26.94], [-7.91, 2.74, 28.5], [-6.33, 3.66, 6.86], [-7.92, 4.57, 8.42], [-6.33, 3.66, 9.98], [-7.92, 4.57, 13.03], [-6.33, 3.66, 14.59], [-7.92, 4.57, 16.16], [-6.33, 3.66, 19.24], [-7.92, 4.57, 20.8], [-6.33, 3.66, 22.37], [-9.49, 5.48, 25.37], [-7.91, 4.57, 26.93], [-9.5, 5.48, 28.49], [-1.58, 0.91, 6.86], [-3.17, 1.83, 8.42], [-1.58, 0.91, 9.98], [-3.17, 1.83, 13.03], [-1.58, 0.91, 14.59], [-3.17, 1.83, 16.16], [-1.58, 0.91, 19.24], [-3.17, 1.83, 20.8], [-1.58, 0.91, 22.37], [-4.75, 2.75, 25.37], [-3.16, 1.83, 26.93], [-4.74, 2.75, 28.5], [-3.17, 3.66, 6.86], [-4.75, 4.57, 8.42], [-3.17, 3.66, 9.98], [-4.75, 4.57, 13.03], [-3.17, 3.66, 14.59], [-4.75, 4.57, 16.16], [-3.17, 3.66, 19.24], [-4.75, 4.57, 20.8], [-3.17, 3.66, 22.37], [-6.33, 0.0, 25.38], [-4.74, 4.57, 26.94], [-6.33, 0.0, 28.5], [-7.92, 0.91, 6.86], [-0.0, 1.83, 8.42], [-7.92, 0.91, 9.98], [-0.0, 1.83, 13.03], [-7.92, 0.91, 14.59], [-0.0, 1.83, 16.16], [-7.92, 0.91, 19.24], [-0.0, 1.83, 20.8], [-7.92, 0.91, 22.37], [-1.57, 2.74, 25.37], [-9.49, 1.83, 26.93], [-1.58, 2.74, 28.49], [-9.5, 3.66, 6.86], [-1.58, 4.57, 8.42], [-9.5, 3.66, 9.98], [-1.58, 4.57, 13.03], [-0.0, 3.66, 14.59], [-1.58, 4.57, 16.16], [-0.0, 3.66, 19.24], [-1.58, 4.57, 20.8], [-0.0, 3.66, 22.37], [-3.16, 0.0, 25.37], [-1.58, 4.57, 26.93], [-3.16, 0.01, 28.49], [-2.6, 1.41, 50.74], [-0.32, 4.16, 50.73], [-1.47, 0.04, 49.57], [-1.47, 2.78, 49.57], [-0.33, 1.41, 48.41], [-2.62, 4.16, 48.42], [-7.34, 4.15, 47.88], [-5.09, 1.41, 47.88], [-6.22, 2.78, 46.7], [-6.22, 0.03, 46.7], [-5.09, 4.15, 45.53], [-7.36, 1.4, 45.54], [-2.59, 1.39, 45.09], [-0.33, 4.14, 45.09], [-1.46, 0.02, 43.92], [-1.46, 2.76, 43.92], [-0.33, 1.39, 42.75], [-2.6, 4.14, 42.75], [-7.34, 4.14, 42.3], [-5.08, 1.39, 42.3], [-6.21, 2.76, 41.13], [-6.21, 0.02, 41.13], [-5.08, 4.14, 39.96], [-7.35, 1.39, 39.96], [-2.59, 1.39, 39.51], [-0.33, 4.14, 39.51], [-1.46, 0.02, 38.34], [-1.46, 2.76, 38.34], [-0.33, 1.39, 37.17], [-2.6, 4.14, 37.17], [-7.36, 4.15, 36.73], [-5.09, 1.4, 36.74], [-6.22, 2.78, 35.57], [-6.22, 0.04, 35.57], [-5.09, 4.15, 34.39], [-7.33, 1.41, 34.37], [-2.64, 1.41, 33.9], [-0.33, 4.16, 33.9], [-1.49, 0.04, 32.75], [-1.48, 2.78, 32.76], [-0.34, 1.42, 31.6], [-2.62, 4.15, 31.59]], "relaxed_positions_A": [[-4.75, 0.91, 6.86], [-6.34, 1.83, 8.42], [-4.75, 0.91, 9.98], [-6.33, 1.83, 13.03], [-4.75, 0.91, 14.59], [-6.33, 1.83, 16.16], [-4.75, 0.91, 19.24], [-6.33, 1.83, 20.8], [-4.75, 0.91, 22.37], [-7.91, 2.74, 25.43], [-6.33, 1.83, 26.99], [-7.91, 2.74, 28.55], [-6.33, 3.66, 6.86], [-7.92, 4.57, 8.42], [-6.33, 3.66, 9.98], [-7.92, 4.57, 13.03], [-6.33, 3.66, 14.59], [-7.92, 4.57, 16.16], [-6.33, 3.66, 19.24], [-7.92, 4.57, 20.8], [-6.33, 3.66, 22.37], [-9.49, 5.48, 25.42], [-7.91, 4.57, 26.99], [-9.5, 5.48, 28.54], [-1.58, 0.91, 6.86], [-3.17, 1.83, 8.42], [-1.58, 0.91, 9.98], [-3.17, 1.83, 13.03], [-1.58, 0.91, 14.59], [-3.17, 1.83, 16.16], [-1.58, 0.91, 19.24], [-3.17, 1.83, 20.8], [-1.58, 0.91, 22.37], [-4.75, 2.75, 25.42], [-3.16, 1.83, 26.98], [-4.74, 2.74, 28.55], [-3.17, 3.66, 6.86], [-4.75, 4.57, 8.42], [-3.17, 3.66, 9.98], [-4.75, 4.57, 13.03], [-3.17, 3.66, 14.59], [-4.75, 4.57, 16.16], [-3.17, 3.66, 19.24], [-4.75, 4.57, 20.8], [-3.17, 3.66, 22.37], [-6.33, 0.0, 25.43], [-4.75, 4.57, 26.99], [-6.33, -0.0, 28.55], [-7.92, 0.91, 6.86], [-0.0, 1.83, 8.42], [-7.92, 0.91, 9.98], [0.0, 1.83, 13.03], [-7.92, 0.91, 14.59], [0.0, 1.83, 16.16], [-7.92, 0.91, 19.24], [0.0, 1.83, 20.8], [-7.92, 0.91, 22.37], [-1.57, 2.74, 25.42], [-9.5, 1.83, 26.98], [-1.58, 2.74, 28.54], [-9.5, 3.66, 6.86], [-1.58, 4.57, 8.42], [-9.5, 3.66, 9.98], [-1.58, 4.57, 13.03], [0.0, 3.66, 14.59], [-1.58, 4.57, 16.16], [0.0, 3.66, 19.24], [-1.58, 4.57, 20.8], [0.0, 3.66, 22.37], [-3.16, 0.0, 25.42], [-1.58, 4.57, 26.98], [-3.16, 0.01, 28.54], [-2.6, 1.42, 50.74], [-0.33, 4.16, 50.73], [-1.47, 0.05, 49.57], [-1.47, 2.79, 49.57], [-0.33, 1.42, 48.41], [-2.63, 4.16, 48.42], [-7.34, 4.15, 47.88], [-5.1, 1.41, 47.88], [-6.22, 2.78, 46.7], [-6.22, 0.04, 46.7], [-5.09, 4.16, 45.53], [-7.36, 1.41, 45.54], [-2.6, 1.4, 45.09], [-0.34, 4.14, 45.09], [-1.47, 0.03, 43.92], [-1.47, 2.77, 43.92], [-0.33, 1.4, 42.75], [-2.6, 4.14, 42.75], [-7.35, 4.14, 42.3], [-5.09, 1.4, 42.3], [-6.22, 2.77, 41.13], [-6.22, 0.03, 41.12], [-5.08, 4.14, 39.96], [-7.35, 1.4, 39.96], [-2.6, 1.4, 39.5], [-0.34, 4.14, 39.5], [-1.47, 0.03, 38.33], [-1.47, 2.77, 38.33], [-0.33, 1.4, 37.16], [-2.6, 4.14, 37.16], [-7.35, 4.15, 36.75], [-5.09, 1.41, 36.75], [-6.22, 2.78, 35.57], [-6.22, 0.03, 35.57], [-5.1, 4.15, 34.39], [-7.33, 1.41, 34.39], [-2.64, 1.41, 33.94], [-0.31, 4.17, 33.94], [-1.47, 0.05, 32.79], [-1.47, 2.79, 32.8], [-0.33, 1.42, 31.65], [-2.62, 4.16, 31.64]], "largest_force_eV_per_A": 0.023}, "notes_on_the_results": {"warnings": ["The joined cell has rearranged, moving an atom of S in WS₂ by 1.8 Å, and another search could end elsewhere.", "Alone, the slab of WS₂ has rearranged, moving an atom of W by 1.8 Å, much as in the joined cell. Its bare levels are that slab's, and the work is measured against it."]}, "run_times": ["structure search with the learned potential PET-MAD and D3 (114 atoms): 212 s on 16 vCPUs (AMD EPYC).", "r²SCAN+rVV10 potentials and edges of a bulk crystal in our DFT code, 2 runs (6 atoms): 4 to 7 s each on 16 vCPUs (AMD EPYC).", "HSE06 band edges of a bulk crystal in our DFT code, 2 runs (6 atoms): 7 to 10 s each on 16 vCPUs (AMD EPYC).", "r²SCAN+rVV10 relaxation of a slab in our DFT code, 3 runs (42 to 114 atoms): 50 to 133 s each on 16 vCPUs (AMD EPYC, Intel Xeon).", "r²SCAN+rVV10 single point of a slab in our DFT code, 3 runs (42 to 114 atoms): 25 to 73 s each on 16 vCPUs (AMD EPYC, Intel Xeon)."]}